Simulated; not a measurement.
{"material": "Fm-3m Na₂Te(111) on Fm-3m Mg₂Ge(111)", "family": "junctions of semiconductors and insulators", "design": {"substrate": "Mg2Ge", "film": "Na2Te", "fit": 1}, "method": "One abrupt interface between two stoichiometric slabs in vacuum, at 0 K, with the film strained to the substrate. Indices are on the axes of each space group's standard setting. Each crystal was relaxed beforehand in r²SCAN+rVV10 in VASP. The learned potential PET-MAD ranked its faces and endings, and with D3 chose the arrangement, and but for magnetic metals and some other magnets set the film's thinning and inner displacements and each slab's far face, which DFT holds as they are. r²SCAN+rVV10 in our DFT code (PAW, 480 eV, dipole correction) relaxed up to 6 Å on each side of the interface, and the same atoms of each slab alone, for up to three pairs of endings. The values are those of the pair with the highest work of separation less the cost of its two cuts, which is the potential's less what the bare slabs gain in DFT. Band edges are those of the unstrained bulk crystals in HSE06, plus any spin–orbit shift from r²SCAN in VASP, lined up by the atoms' potentials in each slab's middle, and followed to the interface along any field there.", "check_against_measurements": {"summary": "The valence offsets were compared with published measurements on 103 pairs, whatever face was measured, and the conduction offsets on 40, many of them derived from measured gaps. They were 0.91 and 0.93 eV off (root mean square). Half of the valence offsets were within 0.38 eV, but 19 missed by over 1 eV, and the worst by 3.9 eV. Sorted afterwards, those with a face that is said to be made neutral by a partly filled plane, or with a warning of a field, did no better than predicting no change, and those with a gap of over 6 eV were about 1.2 eV off. The work and the dipole are unchecked. About a fifth of the library was added after this comparison: most of its magnets, ordered alloys and semimetals, every crystal of over 24 atoms, and those with Pr, Nd or a noble gas.", "properties": {"valence offset": {"bar": "missed, with a mean error in a change of 0.92 eV, against a bar of 0.35 and 1.76 for predicting no change", "least_change_taken_as_resolved": "0.95 eV"}, "conduction offset": {"bar": "missed, with a mean error in a change of 0.70 eV, against a bar of 0.35 and 1.42 for predicting no change", "least_change_taken_as_resolved": "0.95 eV"}}}, "known_limit": "Our DFT code often warns that a k-mesh, which is shifted off Γ, lacks the crystal's symmetry. For 107 bulk crystals with that warning, the HSE06 gaps were within 0.1 eV of VASP's. Its effect on the slabs is untested.", "warnings": ["Nothing tests how far the two crystals would react in time, or whether this interface could be grown. Other faces, endings or oxygen contents can give very different values."], "substrate": {"formula": "Mg2Ge", "space_group": "Fm-3m", "lattice_lengths_A": [6.343, 6.343, 6.343], "face": "(111)", "cells_in_the_ending": 1, "outer_planes_before_relaxing": "Mg, Ge at 0.9 Å, Mg at 1.8 Å", "on_the_relaxed_bare_face": "each element's outermost atom lies at a depth of 0.0 Å for Mg and 0.7 Å for Ge", "hse06_gap_eV": 0.42, "r2scan_rvv10_gap_without_spin_orbit_coupling_eV": 0.39, "spin_orbit_coupling_included": true, "bare_ionisation_energy_eV": 3.28, "bare_electron_affinity_eV": 2.86}, "film": {"formula": "Na2Te", "space_group": "Fm-3m", "lattice_lengths_A": [7.223, 7.223, 7.223], "face": "(111)", "cells_in_the_ending": 1, "outer_planes_before_relaxing": "Na, Te at 1.0 Å, Na at 2.1 Å", "on_the_relaxed_bare_face": "each element's outermost atom lies at a depth of 0.0 Å for Na and 0.8 Å for Te", "note": "The lattice lengths are the unstrained crystal's, and the bare levels the strained film's.", "hse06_gap_eV": 2.72, "r2scan_rvv10_gap_without_spin_orbit_coupling_eV": 2.66, "spin_orbit_coupling_included": true, "bare_ionisation_energy_eV": 4.52, "bare_electron_affinity_eV": 1.8}, "fit": "3 cells of Na₂Te(111) on 4 of Mg₂Ge(111), with [11-2] along [10-1], in 69.7 Å² and 129 atoms; the film is strained by +1.4% and +1.4% in the plane and −0.8% along its normal", "values": {"valence_offset_eV": -2.17, "conduction_offset_eV": 0.13, "work_of_separation_J_per_m2": 0.38, "shortest_distance_across_A": 3.0, "interface_dipole_eV": -0.94, "alignment": "between types I and II, as the two conduction edges are nearly level"}, "standard_errors": {}, "definitions": {"valence_offset_eV": "The film's valence edge less the substrate's.", "conduction_offset_eV": "The film's conduction edge less the substrate's.", "work_of_separation_J_per_m2": "The energy to part the interface into two relaxed slabs, with the film still strained.", "shortest_distance_across_A": "The shortest distance between an atom of the substrate and one of the film.", "interface_dipole_eV": "How far joining raises the film's levels against the substrate's, from where a common vacuum level puts them."}, "search": ["the learned potential PET-MAD, with D3's dispersion, relaxed 32 placings, and has a work of separation of 0.53 J/m² for this one", "Mg₂Ge ends, before relaxing and in one cell of its face, in Mg, Ge at 0.9 Å, Mg at 1.8 Å", "Na₂Te ends, before relaxing and in one cell of its face, in Na, Te at 1.0 Å, Na at 2.1 Å"], "other_endings": [], "bonding": "shortest distance across 3.00 Å (Na–Mg, the film's atom first); contacts within 1.17 times their covalent radii and 0.7 Å of both atoms' shortest: Na–Mg 5.7 per nm² at 3.00–3.58 Å, Na–Ge 4.3 per nm² at 3.13–3.14 Å, Te–Mg 4.3 per nm² at 3.14–3.15 Å", "structure": {"cell_A": [[8.97, 0.0, 0.0], [-4.485, 7.768, 0.0], [0.0, 0.0, 57.6]], "symbols": "Mg Ge Mg Mg Ge Mg Mg Ge Mg Mg Ge Mg Mg Ge Mg Mg Ge Mg Mg Ge Mg Mg Ge Mg Mg Ge Mg Mg Ge Mg Mg Ge Mg Mg Ge Mg Mg Ge Mg Mg Ge Mg Mg Ge Mg Mg Ge Mg Mg Ge Mg Mg Ge Mg Mg Ge Mg Mg Ge Mg Mg Ge Mg Mg Ge Mg Mg Ge Mg Mg Ge Mg Mg Ge Mg Mg Ge Mg Mg Ge Mg Mg Ge Mg Na Te Na Na Te Na Na Te Na Na Te Na Na Te Na Na Te Na Na Te Na Na Te Na Na Te Na Na Te Na Na Te Na Na Te Na Na Te Na Na Te Na Na Te Na", "substrate_atoms": 84, "positions_from_the_learned_potential_A": [[-0.0, 2.59, 6.77], [4.48, 7.77, 7.47], [2.24, 1.3, 8.47], [-4.48, 7.77, 10.27], [2.24, 1.29, 11.21], [-0.0, 2.59, 12.11], [2.24, 1.29, 13.94], [0.0, 2.59, 14.86], [0.0, 0.0, 15.77], [0.0, 2.59, 17.61], [0.0, 0.0, 18.52], [2.24, 1.29, 19.44], [0.0, 0.0, 21.27], [2.24, 1.29, 22.18], [0.0, 2.59, 23.1], [2.24, 1.29, 24.93], [-0.01, 2.57, 25.82], [4.49, 7.74, 26.8], [-0.07, 2.65, 28.54], [4.55, 7.6, 29.55], [2.24, 1.29, 29.98], [-2.24, 6.47, 6.77], [6.73, 3.88, 7.47], [0.0, 5.18, 8.47], [-2.24, 3.88, 10.27], [0.0, 5.18, 11.21], [-2.24, 6.47, 12.11], [-0.0, 5.18, 13.94], [-2.24, 6.47, 14.86], [-2.24, 3.88, 15.77], [-2.24, 6.47, 17.61], [-2.24, 3.88, 18.52], [-0.0, 5.18, 19.44], [-2.24, 3.88, 21.27], [0.0, 5.18, 22.18], [-2.24, 6.47, 23.1], [0.0, 5.18, 24.93], [-2.23, 6.47, 25.82], [6.72, 3.88, 26.75], [-2.26, 6.38, 28.54], [6.73, 3.88, 29.58], [-0.2, 5.47, 30.5], [4.48, 2.59, 6.77], [-0.0, 7.77, 7.47], [6.73, 1.3, 8.47], [0.0, 7.77, 10.27], [6.73, 1.29, 11.21], [4.48, 2.59, 12.11], [6.73, 1.29, 13.94], [4.48, 2.59, 14.86], [4.48, 0.0, 15.77], [4.48, 2.59, 17.61], [4.48, 0.0, 18.52], [6.73, 1.29, 19.44], [4.48, 0.0, 21.27], [6.73, 1.29, 22.18], [4.48, 2.59, 23.1], [6.73, 1.29, 24.93], [4.47, 2.6, 25.82], [4.5, 0.02, 26.79], [4.57, 2.62, 28.54], [4.59, 0.14, 29.55], [7.08, 1.32, 30.5], [2.24, 6.47, 6.77], [2.24, 3.88, 7.47], [4.49, 5.18, 8.47], [2.24, 3.88, 10.27], [4.48, 5.18, 11.21], [2.24, 6.47, 12.11], [4.48, 5.18, 13.94], [2.24, 6.47, 14.86], [2.24, 3.88, 15.77], [2.24, 6.47, 17.61], [2.24, 3.88, 18.52], [4.48, 5.18, 19.44], [2.24, 3.88, 21.27], [4.48, 5.18, 22.18], [2.24, 6.47, 23.1], [4.48, 5.18, 24.93], [2.24, 6.47, 25.84], [2.21, 3.89, 26.79], [2.24, 6.47, 28.62], [2.07, 3.9, 29.55], [4.33, 4.86, 30.51], [5.24, 1.3, 50.83], [2.25, 6.48, 50.0], [-0.74, 1.3, 48.93], [2.24, 6.48, 46.85], [-0.74, 1.3, 45.83], [5.24, 1.3, 44.8], [-0.74, 1.3, 42.71], [5.24, 1.3, 41.69], [2.25, 6.48, 40.67], [5.24, 1.3, 38.57], [2.25, 6.48, 37.55], [8.17, 1.3, 36.59], [2.24, 6.48, 34.46], [8.02, 1.33, 33.4], [4.84, 1.27, 32.51], [0.75, 3.89, 50.83], [2.25, 1.3, 50.0], [3.75, 3.89, 48.93], [2.24, 1.3, 46.85], [3.74, 3.89, 45.83], [0.75, 3.89, 44.8], [3.74, 3.89, 42.71], [0.75, 3.89, 41.69], [2.25, 1.3, 40.67], [0.75, 3.89, 38.57], [2.25, 1.3, 37.55], [3.78, 3.92, 36.58], [2.22, 1.26, 34.58], [3.89, 4.07, 33.39], [0.99, 3.57, 32.51], [-3.73, 6.48, 50.83], [-2.23, 3.89, 50.0], [-0.74, 6.48, 48.93], [-2.24, 3.89, 46.85], [-0.74, 6.48, 45.83], [-3.73, 6.48, 44.8], [-0.74, 6.48, 42.71], [-3.73, 6.48, 41.69], [-2.24, 3.89, 40.67], [-3.73, 6.48, 38.57], [-2.24, 3.89, 37.55], [-0.73, 6.42, 36.59], [-2.23, 3.89, 34.48], [-0.66, 6.28, 33.4], [-3.56, 6.84, 32.48]], "relaxed_positions_A": [[-0.0, 2.59, 6.77], [4.48, 7.77, 7.47], [2.24, 1.3, 8.47], [-4.48, 7.77, 10.27], [2.24, 1.29, 11.21], [0.0, 2.59, 12.11], [2.24, 1.29, 13.94], [0.0, 2.59, 14.86], [0.0, 0.0, 15.77], [0.0, 2.59, 17.61], [0.0, 0.0, 18.52], [2.24, 1.29, 19.44], [0.0, 0.0, 21.27], [2.24, 1.29, 22.18], [0.0, 2.59, 23.1], [2.24, 1.29, 24.93], [-0.01, 2.57, 25.84], [4.5, 7.74, 26.8], [-0.08, 2.66, 28.56], [4.55, 7.6, 29.57], [2.23, 1.29, 30.0], [-2.24, 6.47, 6.77], [6.73, 3.88, 7.47], [0.0, 5.18, 8.47], [-2.24, 3.88, 10.27], [0.0, 5.18, 11.21], [-2.24, 6.47, 12.11], [0.0, 5.18, 13.94], [-2.24, 6.47, 14.86], [-2.24, 3.88, 15.77], [-2.24, 6.47, 17.61], [-2.24, 3.88, 18.52], [0.0, 5.18, 19.44], [-2.24, 3.88, 21.27], [0.0, 5.18, 22.18], [-2.24, 6.47, 23.1], [0.0, 5.18, 24.93], [-2.22, 6.48, 25.84], [6.73, 3.89, 26.76], [-2.26, 6.39, 28.56], [6.73, 3.9, 29.63], [-0.19, 5.46, 30.49], [4.48, 2.59, 6.77], [-0.0, 7.77, 7.47], [6.73, 1.3, 8.47], [0.0, 7.77, 10.27], [6.73, 1.29, 11.21], [4.48, 2.59, 12.11], [6.73, 1.29, 13.94], [4.48, 2.59, 14.86], [4.48, 0.0, 15.77], [4.48, 2.59, 17.61], [4.48, 0.0, 18.52], [6.73, 1.29, 19.44], [4.48, 0.0, 21.27], [6.73, 1.29, 22.18], [4.48, 2.59, 23.1], [6.73, 1.29, 24.93], [4.47, 2.61, 25.84], [4.5, 0.03, 26.8], [4.57, 2.62, 28.57], [4.59, 0.15, 29.58], [7.06, 1.32, 30.48], [2.24, 6.47, 6.77], [2.24, 3.88, 7.47], [4.49, 5.18, 8.47], [2.24, 3.88, 10.27], [4.48, 5.18, 11.21], [2.24, 6.47, 12.11], [4.48, 5.18, 13.94], [2.24, 6.47, 14.86], [2.24, 3.88, 15.77], [2.24, 6.47, 17.61], [2.24, 3.88, 18.52], [4.48, 5.18, 19.44], [2.24, 3.88, 21.27], [4.48, 5.18, 22.18], [2.24, 6.47, 23.1], [4.48, 5.18, 24.93], [2.24, 6.47, 25.86], [2.21, 3.88, 26.8], [2.23, 6.47, 28.63], [2.05, 3.91, 29.58], [4.33, 4.88, 30.49], [5.24, 1.3, 50.93], [2.25, 6.48, 50.1], [-0.74, 1.3, 49.02], [2.24, 6.47, 46.95], [-0.74, 1.3, 45.92], [5.23, 1.3, 44.9], [-0.75, 1.3, 42.81], [5.24, 1.3, 41.78], [2.24, 6.47, 40.76], [5.23, 1.3, 38.67], [2.25, 6.48, 37.65], [8.17, 1.31, 36.62], [2.25, 6.48, 34.48], [8.06, 1.33, 33.47], [4.83, 1.27, 32.5], [0.75, 3.89, 50.93], [2.25, 1.3, 50.1], [3.75, 3.89, 49.02], [2.24, 1.3, 46.95], [3.74, 3.89, 45.92], [0.75, 3.89, 44.9], [3.74, 3.89, 42.81], [0.75, 3.89, 41.78], [2.24, 1.3, 40.76], [0.75, 3.89, 38.67], [2.25, 1.3, 37.65], [3.77, 3.93, 36.61], [2.23, 1.29, 34.62], [3.85, 4.03, 33.47], [0.98, 3.56, 32.5], [-3.73, 6.48, 50.93], [-2.23, 3.89, 50.1], [-0.74, 6.48, 49.02], [-2.24, 3.88, 46.95], [-0.74, 6.48, 45.92], [-3.74, 6.47, 44.9], [-0.75, 6.48, 42.81], [-3.73, 6.48, 41.78], [-2.24, 3.89, 40.76], [-3.74, 6.48, 38.67], [-2.24, 3.89, 37.65], [-0.72, 6.43, 36.62], [-2.24, 3.89, 34.48], [-0.68, 6.32, 33.47], [-3.56, 6.84, 32.49]], "largest_force_eV_per_A": 0.029}, "run_times": ["structure search with the learned potential PET-MAD and D3 (129 atoms): 108 s on 16 vCPUs (AMD EPYC).", "r²SCAN+rVV10 potentials and edges of a bulk crystal in our DFT code, 2 runs (3 atoms): 4 to 5 s each on 16 vCPUs (AMD EPYC).", "HSE06 band edges of a bulk crystal in our DFT code, 2 runs (3 atoms): 6 to 9 s each on 16 vCPUs (AMD EPYC).", "r²SCAN+rVV10 relaxation of a slab in our DFT code, 3 runs (45 to 129 atoms): 26 to 343 s each on 16 vCPUs (Intel Xeon).", "r²SCAN+rVV10 single point of a slab in our DFT code, 3 runs (45 to 129 atoms): 43 to 446 s each on 16 vCPUs (Intel Xeon)."]}